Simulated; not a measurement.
{"formula": "Sr2InGe", "space_group": "Amm2", "property": "plasma frequency and Fermi velocity", "method": {"name": "r²SCAN", "program": "The DFT code and BoltzTraP2 26.3.1", "known_error": "In our tests on 28 metals, its plasma frequencies missed the measured ones by 13% in the median and were mostly too high, most of all in the magnets Fe and FeSn, at 1.7 and 2.6 times the measured."}, "notes": ["BoltzTraP2 interpolated the bands from 662 irreducible k-points. The sums over the Fermi surface are at 300 K, without spin–orbit coupling. The plasma frequency is Drude's, unscreened. All electrons are taken to have one mean free path λ, which isn't calculated. Correlations that make electrons heavier are left out."], "values": {"plasma_frequency_eV": 2.21, "rms_fermi_velocity_1e5_m_per_s": 4.7, "resistivity_times_mean_free_path_1e-16_ohm_m2": 47.6, "lowest_plasma_frequency_eV": 0.79, "highest_plasma_frequency_eV": 3.52, "resistivity_times_mean_free_path_along_best_axis_1e-16_ohm_m2": 19.0, "resistivity_times_mean_free_path_along_worst_axis_1e-16_ohm_m2": 342}, "structure": {"cell": {"a": 4.475, "b": 4.819, "c": 12.047}, "sites": [["Sr", "2a", 0, 0, 0], ["Sr", "2b", 0.5, 0, 0.28], ["In", "2a", 0, 0, 0.7042], ["Ge", "2b", 0.5, 0, 0.5635]], "relaxed_in": "r²SCAN", "starting_structure": "a guess, made by putting other elements into a known structure and scaling its cell"}, "ground_state": {"method": "r²SCAN", "program": "dft", "energy_above_hull_meV_per_atom": 3, "magnetic_order": "none"}, "notes_on_the_results": {"notes": ["The plasma frequency is 3.52 eV along b, 1.30 along a and 0.79 along c, with a root mean square of 2.21. On their own k-mesh, these sums have 0.28 states per eV and atom at the Fermi level.", "The resistivity times λ is 19.0 × 10⁻¹⁶ Ω m² along b, 135 along a and 342 along c, with a harmonic mean of 47.6."]}, "run_times": {"this_property": ["r²SCAN single point with band energies, 4 runs (4 atoms, 320 k-points): from 15 s (bands at 106 k-points) to 35 s (bands at 320 k-points) on 4 vCPUs (AMD EPYC), summing to 1.8 min.", "r²SCAN single point with band energies (4 atoms, 320 k-points, bands at 662 k-points): 13 s on 16 vCPUs (AMD EPYC).", "BoltzTraP2, band interpolation and Boltzmann transport, 3 runs (4 atoms, 3 bands): from 3 s (106 irreducible k-points) to 5 s (662 irreducible k-points) on 4 vCPUs (AMD EPYC), summing to 12 s.", "Together these used 11 vCPU-minutes."]}}